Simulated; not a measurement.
{"film": "amorphous In–Ga oxide (In:Ga = 1:1)", "defect": "one added F", "series": "Added F atoms in amorphous In–Ga oxide (In:Ga = 1:1), from site to site", "method": "Plane-wave PAW DFT in our DFT code, at the one k-point (¼, ¼, ¼) and at the film's own fixed lattice. r²SCAN found the structures, with the middle of a smooth cutoff at 330 eV in the searches and then at 540 eV. HSE06, DD-PBE0 and HISS are single points at those structures, at 510 eV. DD-PBE0 has 1/ε∞ = 0.275 of exact exchange, by the film's calculated ε∞, and HISS is a double range-separated hybrid. An even number of electrons was relaxed without spin, and then tested for a lower magnetic state in r²SCAN, but not in the hybrids. \"HSE06, relaxed\" is no single point, but has each structure converged again in HSE06. At each charge DFT relaxed starting structures about the site. Where a first round of those gave a form of the wanted sort, with an even number of electrons, a learned potential proposed more. The lowest form of that sort was taken, which needn't be the lowest in the cell. Where hops were searched, it then settled, step by step, into any lower minimum that it reaches with its charge kept, either over less than 0.2 eV or, if that minimum is no hop away, by a way no higher than its lowest hop. The film wasn't annealed about it. Only the ion F⁻ was searched, between the film's atoms or in the place of an O that it pushes out. The first starts lay within about 3.5 Å of the chosen O, and were followed wherever they relaxed to. A hop moves the defect by over 1.5 Å, or changes which anions are bonded to each other. It keeps its charge all the way, and in r²SCAN has a barrier back of at least 0.15 eV. Ways on which the charge leaves for a band weren't aimed at, and don't count. A move of under 2.5 Å counts only if the ion both loses a metal and gains one. Changing places with an O was hardly searched. A hop may only cross the void that it's in, and leaving that can take several times as much, so the lowest doesn't show how mobile it is. A hop's barrier is r²SCAN's highest saddle over the start, with no zero-point energy or correction for images. Where it has several, those within 0.1 eV of that one were tested too, and some lower ones, as where its prefactor is large. Its rate adds the waiting time over any of them that lengthens the wait by a quarter or more in some method. An untested one may still be the slowest. A rate is along that one way, and counts no time in any minimum but the start. A hop's end may fall further. A single hop may be undone, so these aren't the activation energies of diffusion. Climbing-image nudged elastic bands (NEBs) ran towards the likeliest neighbouring minima. A saddle was sought at each hump, and any that converged was relaxed down both sides, until saddles, or NEBs with no hump, joined the two ends, or a few rounds had run. The lowest hops found are given, with each sort of end in turn. Rates are from harmonic transition-state theory with quantum modes and no thermal expansion, times Skodje and Truhlar's tunnelling factor for a parabolic barrier. A prefactor is one saddle's rate divided by exp(−barrier/kT), so it includes the zero-point energy, which the barrier leaves out. Every method's rate has r²SCAN's prefactor, in which any other mode within 15 cm⁻¹ of zero counts as 15. The modes are the whole cell's, at the lower cutoff. Structures and charges are r²SCAN's. A way that was still unjoined after a few rounds of NEBs was dropped, unless those put it under every joined hop, in which case more were run. In, Ga and Zn count as bonded to O, F or N within 2.65, 2.35 and 2.5 Å, and to Cl within 0.35 more. Two anions are bonded within 2.1 Å, or 2.3 with Cl. A metal's count of O leaves out an added O₂. Its bond to O is broken or made if it passes that length by 0.15 Å on both sides.", "film's_making": "The film is modelled by 8 cubic, periodic and stoichiometric cells of 180 atoms, with no surface and no hydrogen of their own. A learned potential cooled each from a melt, at 10 K/ps from 1,900 to 700 K, at no pressure. r²SCAN relaxed the cells to zero pressure, though a cube keeps a shear stress of about 1 GPa, and aged them: it put a vacancy (neutral, and +2) or a proton at each O, or a hydride beside each metal atom, relaxed, undid that and relaxed again, and kept any form that was over 0.04 eV lower with no O–O or metal–metal bond. A wider search can still find lower ones. A sputtered or ALD film isn't made so, and its structure may differ.", "known_errors": "At 14 sites of seven such defects in two compositions, r²SCAN's search was repeated with about twice the starts and paths. Two, of F and Cl in an O's place, found lower starts and hadn't ended. Of the others' 14 lowest barriers, eight stayed within 0.05 eV, and six fell, by 3 to 23%, so a lower hop is often missed. Converged again in cells four times as large, in r²SCAN at the lower cutoff, 13 barriers moved by 0.06 eV (root mean square; 4% of their mean), and one of them by about 20%. Another, which moves 26 atoms, didn't converge there. At the same structures, 94 r²SCAN barriers, none of them O₂'s, differed in VASP by 0.05 eV (root mean square; 4% of their mean), and the oxide ion's by 9%. Against the RPA at the same structures, 131 barriers of F, Cl, N₂ and the oxide ion differed by 8% in r²SCAN, 4% in HSE06, 5% in DD-PBE0 and 14% in HISS (root mean squares, over their mean of 1.3 eV). These defects' prefactors weren't tested, and nor was the harmonic approximation.", "lab_check": "We know of no measured barrier or rate that is surely this defect's, so these values are unchecked.", "cell": {"atoms": "In36 Ga36 O108", "side_Å": 13.26, "film's_density_g/cm³": 6.02}, "site": "cell 7, site 116, an O that was chosen at random, apart from its cell's others", "charges": [{"charge": "−1", "start": {"it_is": "a fluoride ion", "its_anions": [{"atom": "F", "its_metals_(and_how_many_O_each_has)": "In at 2.18 Å (4 O), In at 2.23 Å (5 O), In at 2.28 Å (5 O)", "Bader_charge_e": -0.79}]}, "search": "42 relaxations at neighbouring places, 41 NEBs and 46 saddles, some of which may be the same", "hops": [{"hop": "F moves to another place", "its_move_Å": 3.28, "its_metals": {"kept": "In", "lost": "In2", "gained": "Ga"}, "saddles_on_the_way": 3, "film's_change": {"furthest_move": "F by 3.28 Å", "move_over_0.5_Å": "1 F and 6 O", "bonds_broken": "3 In–O and 1 Ga–O", "bonds_made": "4 In–O"}, "saddle": {"its_unstable_mode_moves_most": "F", "its_anions": [{"atom": "F", "its_metals_(and_how_many_O_each_has)": "In at 2.15 Å (4 O), In at 2.22 Å (4 O)", "Bader_charge_e": -0.79}], "atoms_within_3.5_Å_of_the_moving_F_xyz": "F 0.00 0.00 0.00; In 0.32 0.62 2.03; In 0.74 1.45 -1.50; O 1.86 -0.45 -1.62; O -0.16 2.37 0.90; O -1.09 -1.03 2.13; O -1.27 1.64 -1.65; O 2.20 -0.21 1.76; In -2.10 2.31 0.19; Ga -2.65 -1.15 1.21; Ga 0.03 -2.47 1.94; O -3.11 0.46 0.46; In 1.36 -2.50 -1.49; O 1.15 -2.97 0.64; In 3.35 -0.35 -0.10; O -2.42 -2.49 0.02", "imaginary_wavenumber_cm⁻¹": 54}, "end": {"it_is": "a fluoride ion", "its_anions": [{"atom": "F", "its_metals_(and_how_many_O_each_has)": "Ga at 2.02 Å (4 O), In at 2.11 Å (4 O)", "Bader_charge_e": -0.79}]}, "end_over_the_start_eV": {"r²SCAN": 0.8, "HSE06": 0.81, "DD-PBE0": 0.83, "HISS": 0.91, "HSE06, relaxed": 0.88}, "barrier_eV": {"r²SCAN": 1.06, "HSE06": 1.06, "DD-PBE0": 1.06, "HISS": 1.06, "HSE06, relaxed": 1.11}, "barrier's_range_across_methods": {"eV": 0.06, "percent_of_their_mean": 5}, "zero-point_change_eV": 0.03, "other_saddles_that_slow_it": [{"over_r²SCAN's_highest_eV": {"r²SCAN": -0.02, "HSE06": 0.03, "DD-PBE0": 0.04, "HISS": 0.1}, "imaginary_wavenumber_cm⁻¹": 87, "zero-point_change_eV": 0.0, "prefactor_THz": {"100 °C": 0.26, "250 °C": 0.27, "400 °C": 0.27}}], "rates": {"100 °C": {"prefactor_THz": 0.11, "log10_of_the_rate_per_second": {"r²SCAN": -3.4, "HSE06": -3.5, "DD-PBE0": -3.6, "HISS": -4.4, "HSE06, relaxed": -4.3}, "range_in_decades": 0.9}, "250 °C": {"prefactor_THz": 0.13, "log10_of_the_rate_per_second": {"r²SCAN": 0.8, "HSE06": 0.7, "DD-PBE0": 0.6, "HISS": 0.1, "HSE06, relaxed": 0.1}, "range_in_decades": 0.6}, "400 °C": {"prefactor_THz": 0.14, "log10_of_the_rate_per_second": {"r²SCAN": 3.1, "HSE06": 3.0, "DD-PBE0": 2.9, "HISS": 2.6, "HSE06, relaxed": 2.5}, "range_in_decades": 0.5}}, "notes": ["Its rates count the other saddle given too, while the barrier and the prefactor beside them are those of r²SCAN's highest alone. A height over it is from single points at both saddles, as the search left them, with spin tested only at a narrow gap. Relaxed HSE06 takes HSE06's."]}, {"hop": "F moves to another place", "its_move_Å": 4.89, "its_metals": {"kept": "none", "lost": "In3", "gained": "InGa"}, "saddles_on_the_way": 4, "film's_change": {"furthest_move": "F by 4.89 Å", "move_over_0.5_Å": "1 F and 1 O"}, "saddle": {"its_unstable_mode_moves_most": "F", "its_anions": [{"atom": "F", "its_metals_(and_how_many_O_each_has)": "In at 2.14 Å (4 O), Ga at 2.27 Å (4 O)", "Bader_charge_e": -0.8}], "atoms_within_3.5_Å_of_the_moving_F_xyz": "F 0.00 0.00 0.00; In 0.53 1.18 1.71; Ga 0.27 -1.71 1.46; O -1.03 -0.49 2.13; O 1.97 0.47 -1.56; Ga -2.38 -0.46 0.92; O 1.41 -2.36 0.23; O -2.24 -1.77 -0.30; O 2.47 0.53 1.48; In 1.63 -1.62 -1.83; O 0.22 2.92 0.47; O -2.79 1.18 0.15; In 1.13 2.34 -1.87; O -0.89 2.34 -2.02; O -0.26 -1.95 -2.80", "imaginary_wavenumber_cm⁻¹": 66}, "end": {"it_is": "a fluoride ion", "its_anions": [{"atom": "F", "its_metals_(and_how_many_O_each_has)": "Ga at 2.03 Å (4 O), In at 2.14 Å (5 O)", "Bader_charge_e": -0.8}]}, "end_over_the_start_eV": {"r²SCAN": 0.03, "HSE06": -0.04, "DD-PBE0": -0.04, "HISS": -0.08, "HSE06, relaxed": 0.0}, "barrier_eV": {"r²SCAN": 1.14, "HSE06": 1.17, "DD-PBE0": 1.19, "HISS": 1.29, "HSE06, relaxed": 1.22}, "barrier's_range_across_methods": {"eV": 0.14, "percent_of_their_mean": 12}, "zero-point_change_eV": -0.02, "other_saddles_that_slow_it": [{"over_r²SCAN's_highest_eV": {"r²SCAN": -0.08, "HSE06": -0.11, "DD-PBE0": -0.14, "HISS": -0.23}, "imaginary_wavenumber_cm⁻¹": 54, "zero-point_change_eV": 0.03, "prefactor_THz": {"100 °C": 0.11, "250 °C": 0.13, "400 °C": 0.14}}], "rates": {"100 °C": {"prefactor_THz": 0.96, "log10_of_the_rate_per_second": {"r²SCAN": -3.7, "HSE06": -3.9, "DD-PBE0": -4.1, "HISS": -5.4, "HSE06, relaxed": -4.6}, "range_in_decades": 1.7}, "250 °C": {"prefactor_THz": 0.9, "log10_of_the_rate_per_second": {"r²SCAN": 0.6, "HSE06": 0.5, "DD-PBE0": 0.4, "HISS": -0.5, "HSE06, relaxed": 0.0}, "range_in_decades": 1.1}, "400 °C": {"prefactor_THz": 0.88, "log10_of_the_rate_per_second": {"r²SCAN": 3.0, "HSE06": 2.9, "DD-PBE0": 2.8, "HISS": 2.3, "HSE06, relaxed": 2.5}, "range_in_decades": 0.7}}, "notes": ["Its rates count the other saddle given too, while the barrier and the prefactor beside them are those of r²SCAN's highest alone. A height over it is from single points at both saddles, as the search left them, with spin tested only at a narrow gap. Relaxed HSE06 takes HSE06's."]}], "barriers_of_the_other_hops_that_were_found,_in_r²SCAN_at_the_lower_cutoff_eV": [1.53, 1.71, 1.73, 2.6], "notes": ["While its hops were searched, it settled 0.05 eV under the first search's lowest form, in r²SCAN, and they start from there."]}], "note_on_the_runs": "A run of rough relaxations has up to four, with the time of all and the steps of the longest.", "run_times": ["rough r²SCAN relaxations of a search, in our DFT code, 12 runs (181 atoms): 181 to 1,050 s each on 4 vCPUs (AMD EPYC, Intel Xeon).", "rough r²SCAN bands, with their saddles and descents, in our DFT code, 41 runs (181 atoms): 300 to 11,442 s each on 4 vCPUs (AMD EPYC, Intel Xeon).", "r²SCAN saddle search and single point, in our DFT code, 2 runs (181 atoms): 385 to 406 s each on 8 vCPUs (Intel Xeon).", "single points in HSE06, DD-PBE0, HISS, with the search for lower states, in our DFT code, 4 runs (181 atoms): 41 to 43 s each on one H100.", "HSE06 saddle search and single point, in our DFT code, 2 runs (181 atoms): 31 to 33 s each on one H100.", "r²SCAN relaxation and single point, in our DFT code, 2 runs (181 atoms): 305 to 336 s each on 8 vCPUs (Intel Xeon).", "HSE06 relaxation and single point, in our DFT code, 2 runs (181 atoms): 26 to 36 s each on one H100.", "the whole cell's rough r²SCAN force constants, by finite differences, in our DFT code, 4 runs (181 atoms): 249 to 275 s each on one H100.", "single points in r²SCAN, HSE06, DD-PBE0, HISS, with the search for lower states, in our DFT code, 3 runs (181 atoms): 42 to 44 s each on one H100."]}